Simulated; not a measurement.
{"series": "Thermal ALD on tetragonal WSi₂(112) from WCl5", "what_changes": "the co-reactant", "about": "These values are gathered from the members' own records, and the series may have further members that aren't given here. A pair of members is compared in the methods that have both. The methods disagree on it if two put it in opposite orders, each by more than any stated margin, and it's otherwise too close to tell if one is within that margin. Signs are counted likewise. A percentage is null where the mean size is within the margin. Agreement between methods doesn't show that they're right.", "quantities": [{"quantity": "the lowest temperature at which the film grows, limited or not, in K", "methods_and_checks": ["Our own mean-field simulations of thermal ALD on one face of the film, every 25 °C from 50 to 650 °C, with rate constants from plane-wave DFT: rev-vdW-DF2's structures and vibrations, and each functional's single points. Doses are 10 Pa of the precursor for 2 s and 100 Pa of each co-reactant for 10 s. optB88-vdW is close kin to rev-vdW-DF2, and RPBE has no dispersion, which can give a molecule a false barrier to landing. The model has only the film's own surface and buries free carbon only where a quantity says so, so it can miss the decomposition that ends a real window. It assumes that by-products never return, so that an uphill cycle can run, that a dose of Si or B limits itself, and that just one layer of a compound film can react in a cycle, and mixes freely. It also assumes that H and a co-reactant's own species don't crowd the precursor's, though in DFT's layers they do. Many windows rest on that, so a note gives rev-vdW-DF2's value with shared crowding where it differs. Each cycle has its own list of steps, whose choice can change a carbon-bearing precursor's growth hundreds of times, and decide whether there is any. A full layer can jam, since a step's products need their whole size in it, which can give a false lack of growth. Growth can be very sensitive to those sizes: making one residue 7% smaller cut one cycle's a hundredfold, and giving fragments that differ only in H their own sizes, in place of one, moved some onsets by over 200 K, in several functionals alike. Growth counts as the film's where it's near its composition, the precursor doesn't go on depositing with its residues, and no one foreign solid stays favoured, with over one atom a nm² of its foreign elements on the face, through all the doses (in unlimited growth, the precursor's) of the last cycle, or of most of the last ones where they swing. One usually is after some dose, so a real film may be impure. Growth doesn't count as self-limited where a longer dose of the precursor, or of a co-reactant with Al or Zn, was found to raise the deposit steeply, to several layers. All four functionals put every checked deposition from a halide, a carbonyl or RuO4 too far uphill, by about half of its enthalpy's mean size, so a lack of growth, or etching, may be false even where they agree. This model missed our pass mark against published processes (70% of each outcome right, and temperatures within 50 K, better than guessing their median and 75% in order). So did an earlier version, whose cases guided its changes. It ran at its own doses, on flat faces, and is fitted to no case, but wasn't built blind to any. Growth counted, self-limited or not, at any temperature that the paper tried, unless one foreign solid stayed favoured. The figures are rev-vdW-DF2's. Its new cases are too few for a pass. Of 6 processes that grew the metal, it grew it in 3, but all of those are just old cases with one more dose. In 6 that grew an oxide or a nitride, it grew no metal, but nothing else either. For 7 precursors, its temperatures of decomposition were a mean 219 K from the published ones (42% of the absolute temperature; +162 K with its sign), or 120 K (23%; +40 K) if their carbon can become graphite, against 85 K for guessing their median. Many of the published ones are only upper bounds, and one is disputed. On the old cases, which are no test of the changes, it grew the metal in 19 of the 24 that did (RPBE in 4, and rev-vdW-DF2 in 2 if every adsorbate crowds every other), and wrongly in 3 of the 11 that didn't. It was off by 78 K (16%; +58 K) in 18 lowest reported temperatures of growth, against 47 K for guessing, and by 267 K (50%; +255 K) in 8 of decomposition, or 126 K (24%; +37 K) with graphite, against 86 K. Temperatures outside 50 to 650 °C count as those ends, and without graphite 9 of the 15 precursors didn't decompose below 650 °C. Most of the processes that grew the metal burn the ligands of Ru, Rh or Ir, and none confirms the model's growth from a chloride, or of a silicide or an aluminide. The model also missed our pass mark on published processes for Co, Cu, Ni, Pt, W and four nitrides, with no silicide or aluminide among them. They were listed beforehand, but the model was then changed after runs on closely related cycles, and a few weren't calculated. In rev-vdW-DF2 it grew the metal in 13 of 15 that did (7 if every adsorbate crowds every other, and 4 in RPBE), though two of those were only a Cu precursor's own decomposition. The count stayed at 13 until more of nitrogen's steps were added, which made it 14, but that came after these results had been seen, so the gain is no test. It grew the metal in just 2 of 12 more that had been set aside as poorer tests. It grew a conducting nitride in 2 of 10 that did, and only from 450 °C. Of 28 that gave an oxide, another nitride or nothing, it wrongly grew the conductor in 11 (4 with that crowding), and nothing in 14. With O₂ or O₃ as the only co-reactant, all 12 processes of Co, Cu, Ni and W really gave oxides, but it gave the metal in 7. It was off by a mean 122 K (23% of the absolute temperature; +89 K with its sign) in 11 lowest reported temperatures of growth, most of all on the nitrides, against 79 K for guessing their median. In 11 temperatures of decomposition, many only bounds and none on Cu or Ni, it was off by 264 K (51%; +264 K), or 135 K (26%; +84 K) with graphite, against 66 K. Those figures count as 650 °C the 2 that didn't grow below that, and the 7 that didn't decompose (1 with graphite)."], "members": [{"member": "Si2H6", "note": "With shared crowding, 773 K. At 325 °C rev-vdW-DF2 favours solid WCl3 after WCl5, by 0.13 eV an atom. The model keeps such atoms on top, for another dose to remove, so a real film may be less pure, or that solid. That rate is an upper bound, and the pressure can be several powers of ten off, so any etching, onset or end of growth there is unsure. At 250 °C in rev-vdW-DF2 the cycles don't settle, but swing, and their mean is given. Such swings need the model's uniform layer, and may not be real. In rev-vdW-DF2 at 250 to 400 °C a dose converts or removes nearly all of the main solid in the one layer within reach, so with a deeper reach it might go on. Near or below the simulated amounts of Cl* and Si*, DFT's layers rebuild the face or react, so their saturation is unsure, and a real face may go on reacting.", "rev-vdW-DF2": 523.0, "r²SCAN+rVV10": 623.0, "optB88-vdW": 523.0, "RPBE": 873.0}, {"member": "Si3H8", "note": "None up to 923 K in RPBE. With shared crowding, none. At 350 °C rev-vdW-DF2 favours solid WCl3 after WCl5, by 0.12 eV an atom. The model keeps such atoms on top, for another dose to remove, so a real film may be less pure, or that solid. That rate is an upper bound, and the pressure can be several powers of ten off, so any etching, onset or end of growth there is unsure. Up to 400 °C the film is etched as WCl4 in only some functionals (350 to 400 °C in RPBE), so that may be their error. In rev-vdW-DF2 at 250 to 400 °C a dose converts or removes nearly all of the main solid in the one layer within reach, so with a deeper reach it might go on. Near or below the simulated amounts of Cl* and Si*, DFT's layers rebuild the face or react, so their saturation is unsure, and a real face may go on reacting.", "rev-vdW-DF2": 548.0, "r²SCAN+rVV10": 673.0, "optB88-vdW": 523.0}, {"member": "SiCl4 and then H2", "note": "None up to 923 K in rev-vdW-DF2, r²SCAN+rVV10, optB88-vdW and RPBE. That rate is an upper bound, and the pressure can be several powers of ten off, so any etching, onset or end of growth there is unsure. Near or below the simulated amounts of Cl*, DFT's layers rebuild the face or react, so their saturation is unsure, and a real face may go on reacting."}, {"member": "SiH2Cl2", "note": "None up to 923 K in RPBE. With shared crowding, none. At 400 °C rev-vdW-DF2 favours solid WCl3 after WCl5, by 0.09 eV an atom. The model keeps such atoms on top, for another dose to remove, so a real film may be less pure, or that solid. That rate is an upper bound, and the pressure can be several powers of ten off, so any etching, onset or end of growth there is unsure. Up to 400 °C the film is etched as WCl4 in only some functionals (350 to 400 °C in RPBE), so that may be their error. Whether the film grows up to 400 °C in rev-vdW-DF2 is reversed if a metal atom can join or leave the film with one halogen, as at a kink. In rev-vdW-DF2 at 350 to 400 °C a dose converts or removes nearly all of the main solid in the one layer within reach, so with a deeper reach it might go on. Near or below the simulated amounts of Cl* and Si*, DFT's layers rebuild the face or react, so their saturation is unsure, and a real face may go on reacting.", "rev-vdW-DF2": 648.0, "r²SCAN+rVV10": 798.0, "optB88-vdW": 673.0}, {"member": "SiH2I2", "note": "None up to 923 K in RPBE. With shared crowding, none. At 425 °C rev-vdW-DF2 favours solid WCl3 after WCl5, by 0.07 eV an atom. The model keeps such atoms on top, for another dose to remove, so a real film may be less pure, or that solid. That rate is an upper bound, and the pressure can be several powers of ten off, so any etching, onset or end of growth there is unsure. At 500 °C in r²SCAN+rVV10; 450 °C in optB88-vdW the cycles don't settle, but swing, and their mean is given. Such swings need the model's uniform layer, and may not be real. Up to 400 °C the film is etched as WCl4 in only some functionals (350 to 400 °C in RPBE), so that may be their error. In rev-vdW-DF2 at 400 °C a dose converts or removes nearly all of the main solid in the one layer within reach, so with a deeper reach it might go on. Near or below the simulated amounts of Cl* and I*, DFT's layers rebuild the face or react, so their saturation is unsure, and a real face may go on reacting.", "rev-vdW-DF2": 698.0, "r²SCAN+rVV10": 773.0, "optB88-vdW": 723.0}, {"member": "SiH3CH3", "note": "With shared crowding, none. At 350 °C rev-vdW-DF2 favours solid WCl3 after WCl5, by 0.12 eV an atom; and C after SiH3CH3, by 0.67 eV an atom. The model keeps such atoms on top, for another dose to remove, so a real film may be less pure, or that solid. That rate is an upper bound, and the pressure can be several powers of ten off, so any etching, onset or end of growth there is unsure. Up to 400 °C the film is etched as WCl4 in only some functionals (375 to 400 °C in RPBE), so that may be their error. Whether the film grows up to 400 °C in rev-vdW-DF2 is reversed if a metal atom can join or leave the film with one halogen, as at a kink. In rev-vdW-DF2 at 300 to 400 °C a dose converts or removes nearly all of the main solid in the one layer within reach, so with a deeper reach it might go on. Near or below the simulated amounts of CHC*, Cl* and Si*, DFT's layers rebuild the face or react, so their saturation is unsure, and a real face may go on reacting.", "rev-vdW-DF2": 598.0, "r²SCAN+rVV10": 673.0, "optB88-vdW": 598.0, "RPBE": 923.0}, {"member": "SiH3Cl", "note": "With shared crowding, 748 K. At 350 °C rev-vdW-DF2 favours solid WCl3 after WCl5, by 0.12 eV an atom. The model keeps such atoms on top, for another dose to remove, so a real film may be less pure, or that solid. That rate is an upper bound, and the pressure can be several powers of ten off, so any etching, onset or end of growth there is unsure. At 275 °C in rev-vdW-DF2; 300 °C in optB88-vdW the cycles don't settle, but swing, and their mean is given. Such swings need the model's uniform layer, and may not be real. Whether the film grows up to 400 °C in rev-vdW-DF2 is reversed if a metal atom can join or leave the film with one halogen, as at a kink. In rev-vdW-DF2 at 250 to 400 °C a dose converts or removes nearly all of the main solid in the one layer within reach, so with a deeper reach it might go on. Near or below the simulated amounts of Cl* and Si*, DFT's layers rebuild the face or react, so their saturation is unsure, and a real face may go on reacting.", "rev-vdW-DF2": 548.0, "r²SCAN+rVV10": 673.0, "optB88-vdW": 573.0, "RPBE": 898.0}, {"member": "SiH3N(CH3)2", "note": "None up to 923 K in RPBE. With shared crowding, none. At 325 °C rev-vdW-DF2 favours solid WCl3 after WCl5, by 0.13 eV an atom. The model keeps such atoms on top, for another dose to remove, so a real film may be less pure, or that solid. That rate is an upper bound, and the pressure can be several powers of ten off, so any etching, onset or end of growth there is unsure. At 225 °C in rev-vdW-DF2 the cycles don't settle, but swing, and their mean is given. Such swings need the model's uniform layer, and may not be real. Up to 400 °C the film is etched as WCl4 in only some functionals (375 to 400 °C in RPBE), so that may be their error. In rev-vdW-DF2 at 225 and 275 to 400 °C a dose converts or removes nearly all of the main solid in the one layer within reach, so with a deeper reach it might go on. Near or below the simulated amounts of Cl* and Si*, DFT's layers rebuild the face or react, so their saturation is unsure, and a real face may go on reacting.", "rev-vdW-DF2": 498.0, "r²SCAN+rVV10": 598.0, "optB88-vdW": 523.0}, {"member": "SiH4", "note": "With shared crowding, none. At 375 °C rev-vdW-DF2 favours solid WCl3 after WCl5, by 0.11 eV an atom. The model keeps such atoms on top, for another dose to remove, so a real film may be less pure, or that solid. That rate is an upper bound, and the pressure can be several powers of ten off, so any etching, onset or end of growth there is unsure. Up to 400 °C the film is etched as WCl4 in only some functionals (375 to 400 °C in RPBE), so that may be their error. Whether the film grows up to 400 °C in rev-vdW-DF2 is reversed if a metal atom can join or leave the film with one halogen, as at a kink. In rev-vdW-DF2 at 275 to 400 °C a dose converts or removes nearly all of the main solid in the one layer within reach, so with a deeper reach it might go on. Near or below the simulated amounts of Cl* and Si*, DFT's layers rebuild the face or react, so their saturation is unsure, and a real face may go on reacting.", "rev-vdW-DF2": 598.0, "r²SCAN+rVV10": 673.0, "optB88-vdW": 598.0, "RPBE": 898.0}, {"member": "SiH4 and then H2", "note": "With shared crowding, none. At 375 °C rev-vdW-DF2 favours solid WCl3 after WCl5, by 0.11 eV an atom. The model keeps such atoms on top, for another dose to remove, so a real film may be less pure, or that solid. That rate is an upper bound, and the pressure can be several powers of ten off, so any etching, onset or end of growth there is unsure. Up to 400 °C the film is etched as WCl4 in only some functionals (375 to 400 °C in RPBE), so that may be their error. Whether the film grows up to 400 °C in rev-vdW-DF2 is reversed if a metal atom can join or leave the film with one halogen, as at a kink. In rev-vdW-DF2 at 275 to 400 °C a dose converts or removes nearly all of the main solid in the one layer within reach, so with a deeper reach it might go on. Near or below the simulated amounts of Cl* and Si*, DFT's layers rebuild the face or react, so their saturation is unsure, and a real face may go on reacting.", "rev-vdW-DF2": 598.0, "r²SCAN+rVV10": 673.0, "optB88-vdW": 598.0, "RPBE": 898.0}, {"member": "SiHCl3 and then H2", "note": "None up to 923 K in rev-vdW-DF2, r²SCAN+rVV10, optB88-vdW and RPBE. That rate is an upper bound, and the pressure can be several powers of ten off, so any etching, onset or end of growth there is unsure. Near or below the simulated amounts of Cl*, DFT's layers rebuild the face or react, so their saturation is unsure, and a real face may go on reacting."}], "agreement": {"margin": 25.0, "all methods but RPBE": {"on_each_member's_sign": {"agree": 9, "disagree": 0}, "on_each_pair's_order": {"agree": 21, "disagree": 0, "too_close_to_tell": 15}}, "all methods": {"on_each_member's_sign": {"agree": 9, "disagree": 0}, "on_each_pair's_order": {"agree": 19, "disagree": 0, "too_close_to_tell": 17}}, "r²SCAN+rVV10 against rev-vdW-DF2": {"on_each_member's_sign": {"agree": 9, "disagree": 0}, "on_each_pair's_order": {"agree": 22, "disagree": 0, "too_close_to_tell": 14}, "mean_difference": 100.0, "mean_absolute_difference_as_percent_of_the_mean_size": 17.1, "mean_absolute_difference_in_changes_between_members_as_percent_of_their_mean_size": 43.4}, "optB88-vdW against rev-vdW-DF2": {"on_each_member's_sign": {"agree": 9, "disagree": 0}, "on_each_pair's_order": {"agree": 25, "disagree": 0, "too_close_to_tell": 11}, "mean_difference": 8.33, "mean_absolute_difference_as_percent_of_the_mean_size": 2.4, "mean_absolute_difference_in_changes_between_members_as_percent_of_their_mean_size": 26.4}, "RPBE against rev-vdW-DF2": {"on_each_member's_sign": {"agree": 5, "disagree": 0}, "on_each_pair's_order": {"agree": 1, "disagree": 0, "too_close_to_tell": 9}, "mean_difference": 325.0, "mean_absolute_difference_as_percent_of_the_mean_size": 56.7, "mean_absolute_difference_in_changes_between_members_as_percent_of_their_mean_size": 75.0}}}, {"quantity": "the width of the film's window of self-limited growth up to 400 °C, in K (25 for each temperature in it)", "methods_and_checks": ["Our own mean-field simulations of thermal ALD on one face of the film, every 25 °C from 50 to 650 °C, with rate constants from plane-wave DFT: rev-vdW-DF2's structures and vibrations, and each functional's single points. Doses are 10 Pa of the precursor for 2 s and 100 Pa of each co-reactant for 10 s. optB88-vdW is close kin to rev-vdW-DF2, and RPBE has no dispersion, which can give a molecule a false barrier to landing. The model has only the film's own surface and buries free carbon only where a quantity says so, so it can miss the decomposition that ends a real window. It assumes that by-products never return, so that an uphill cycle can run, that a dose of Si or B limits itself, and that just one layer of a compound film can react in a cycle, and mixes freely. It also assumes that H and a co-reactant's own species don't crowd the precursor's, though in DFT's layers they do. Many windows rest on that, so a note gives rev-vdW-DF2's value with shared crowding where it differs. Each cycle has its own list of steps, whose choice can change a carbon-bearing precursor's growth hundreds of times, and decide whether there is any. A full layer can jam, since a step's products need their whole size in it, which can give a false lack of growth. Growth can be very sensitive to those sizes: making one residue 7% smaller cut one cycle's a hundredfold, and giving fragments that differ only in H their own sizes, in place of one, moved some onsets by over 200 K, in several functionals alike. Growth counts as the film's where it's near its composition, the precursor doesn't go on depositing with its residues, and no one foreign solid stays favoured, with over one atom a nm² of its foreign elements on the face, through all the doses (in unlimited growth, the precursor's) of the last cycle, or of most of the last ones where they swing. One usually is after some dose, so a real film may be impure. Growth doesn't count as self-limited where a longer dose of the precursor, or of a co-reactant with Al or Zn, was found to raise the deposit steeply, to several layers. All four functionals put every checked deposition from a halide, a carbonyl or RuO4 too far uphill, by about half of its enthalpy's mean size, so a lack of growth, or etching, may be false even where they agree. This model missed our pass mark against published processes (70% of each outcome right, and temperatures within 50 K, better than guessing their median and 75% in order). So did an earlier version, whose cases guided its changes. It ran at its own doses, on flat faces, and is fitted to no case, but wasn't built blind to any. Growth counted, self-limited or not, at any temperature that the paper tried, unless one foreign solid stayed favoured. The figures are rev-vdW-DF2's. Its new cases are too few for a pass. Of 6 processes that grew the metal, it grew it in 3, but all of those are just old cases with one more dose. In 6 that grew an oxide or a nitride, it grew no metal, but nothing else either. For 7 precursors, its temperatures of decomposition were a mean 219 K from the published ones (42% of the absolute temperature; +162 K with its sign), or 120 K (23%; +40 K) if their carbon can become graphite, against 85 K for guessing their median. Many of the published ones are only upper bounds, and one is disputed. On the old cases, which are no test of the changes, it grew the metal in 19 of the 24 that did (RPBE in 4, and rev-vdW-DF2 in 2 if every adsorbate crowds every other), and wrongly in 3 of the 11 that didn't. It was off by 78 K (16%; +58 K) in 18 lowest reported temperatures of growth, against 47 K for guessing, and by 267 K (50%; +255 K) in 8 of decomposition, or 126 K (24%; +37 K) with graphite, against 86 K. Temperatures outside 50 to 650 °C count as those ends, and without graphite 9 of the 15 precursors didn't decompose below 650 °C. Most of the processes that grew the metal burn the ligands of Ru, Rh or Ir, and none confirms the model's growth from a chloride, or of a silicide or an aluminide. The model also missed our pass mark on published processes for Co, Cu, Ni, Pt, W and four nitrides, with no silicide or aluminide among them. They were listed beforehand, but the model was then changed after runs on closely related cycles, and a few weren't calculated. In rev-vdW-DF2 it grew the metal in 13 of 15 that did (7 if every adsorbate crowds every other, and 4 in RPBE), though two of those were only a Cu precursor's own decomposition. The count stayed at 13 until more of nitrogen's steps were added, which made it 14, but that came after these results had been seen, so the gain is no test. It grew the metal in just 2 of 12 more that had been set aside as poorer tests. It grew a conducting nitride in 2 of 10 that did, and only from 450 °C. Of 28 that gave an oxide, another nitride or nothing, it wrongly grew the conductor in 11 (4 with that crowding), and nothing in 14. With O₂ or O₃ as the only co-reactant, all 12 processes of Co, Cu, Ni and W really gave oxides, but it gave the metal in 7. It was off by a mean 122 K (23% of the absolute temperature; +89 K with its sign) in 11 lowest reported temperatures of growth, most of all on the nitrides, against 79 K for guessing their median. In 11 temperatures of decomposition, many only bounds and none on Cu or Ni, it was off by 264 K (51%; +264 K), or 135 K (26%; +84 K) with graphite, against 66 K. Those figures count as 650 °C the 2 that didn't grow below that, and the 7 that didn't decompose (1 with graphite)."], "members": [{"member": "Si2H6", "note": "With shared crowding, 0 K. At 325 °C rev-vdW-DF2 favours solid WCl3 after WCl5, by 0.13 eV an atom. The model keeps such atoms on top, for another dose to remove, so a real film may be less pure, or that solid. That rate is an upper bound, and the pressure can be several powers of ten off, so any etching, onset or end of growth there is unsure. At 250 °C in rev-vdW-DF2 the cycles don't settle, but swing, and their mean is given. Such swings need the model's uniform layer, and may not be real. In rev-vdW-DF2 at 250 to 400 °C a dose converts or removes nearly all of the main solid in the one layer within reach, so with a deeper reach it might go on. Near or below the simulated amounts of Cl* and Si*, DFT's layers rebuild the face or react, so their saturation is unsure, and a real face may go on reacting.", "r²SCAN+rVV10": 75.0, "RPBE": 0.0}, {"member": "Si3H8", "note": "With shared crowding, 0 K. At 350 °C rev-vdW-DF2 favours solid WCl3 after WCl5, by 0.12 eV an atom. The model keeps such atoms on top, for another dose to remove, so a real film may be less pure, or that solid. That rate is an upper bound, and the pressure can be several powers of ten off, so any etching, onset or end of growth there is unsure. Up to 400 °C the film is etched as WCl4 in only some functionals (350 to 400 °C in RPBE), so that may be their error. In rev-vdW-DF2 at 250 to 400 °C a dose converts or removes nearly all of the main solid in the one layer within reach, so with a deeper reach it might go on. Near or below the simulated amounts of Cl* and Si*, DFT's layers rebuild the face or react, so their saturation is unsure, and a real face may go on reacting.", "rev-vdW-DF2": 150.0, "r²SCAN+rVV10": 25.0, "RPBE": 0.0}, {"member": "SiCl4 and then H2", "note": "That rate is an upper bound, and the pressure can be several powers of ten off, so any etching, onset or end of growth there is unsure. Near or below the simulated amounts of Cl*, DFT's layers rebuild the face or react, so their saturation is unsure, and a real face may go on reacting.", "rev-vdW-DF2": 0.0, "r²SCAN+rVV10": 0.0, "optB88-vdW": 0.0, "RPBE": 0.0}, {"member": "SiH2Cl2", "note": "With shared crowding, 0 K. At 400 °C rev-vdW-DF2 favours solid WCl3 after WCl5, by 0.09 eV an atom. The model keeps such atoms on top, for another dose to remove, so a real film may be less pure, or that solid. That rate is an upper bound, and the pressure can be several powers of ten off, so any etching, onset or end of growth there is unsure. Up to 400 °C the film is etched as WCl4 in only some functionals (350 to 400 °C in RPBE), so that may be their error. Whether the film grows up to 400 °C in rev-vdW-DF2 is reversed if a metal atom can join or leave the film with one halogen, as at a kink. In rev-vdW-DF2 at 350 to 400 °C a dose converts or removes nearly all of the main solid in the one layer within reach, so with a deeper reach it might go on. Near or below the simulated amounts of Cl* and Si*, DFT's layers rebuild the face or react, so their saturation is unsure, and a real face may go on reacting.", "rev-vdW-DF2": 50.0, "r²SCAN+rVV10": 0.0, "optB88-vdW": 25.0, "RPBE": 0.0}, {"member": "SiH2I2", "note": "That rate is an upper bound, and the pressure can be several powers of ten off, so any etching, onset or end of growth there is unsure. At 500 °C in r²SCAN+rVV10; 450 °C in optB88-vdW the cycles don't settle, but swing, and their mean is given. Such swings need the model's uniform layer, and may not be real. Up to 400 °C the film is etched as WCl4 in only some functionals (350 to 400 °C in RPBE), so that may be their error. In rev-vdW-DF2 at 400 °C a dose converts or removes nearly all of the main solid in the one layer within reach, so with a deeper reach it might go on. Near or below the simulated amounts of Cl* and I*, DFT's layers rebuild the face or react, so their saturation is unsure, and a real face may go on reacting.", "rev-vdW-DF2": 0.0, "r²SCAN+rVV10": 0.0, "optB88-vdW": 0.0, "RPBE": 0.0}, {"member": "SiH3CH3", "note": "With shared crowding, 0 K. At 350 °C rev-vdW-DF2 favours solid WCl3 after WCl5, by 0.12 eV an atom; and C after SiH3CH3, by 0.67 eV an atom. The model keeps such atoms on top, for another dose to remove, so a real film may be less pure, or that solid. That rate is an upper bound, and the pressure can be several powers of ten off, so any etching, onset or end of growth there is unsure. Up to 400 °C the film is etched as WCl4 in only some functionals (375 to 400 °C in RPBE), so that may be their error. Whether the film grows up to 400 °C in rev-vdW-DF2 is reversed if a metal atom can join or leave the film with one halogen, as at a kink. In rev-vdW-DF2 at 300 to 400 °C a dose converts or removes nearly all of the main solid in the one layer within reach, so with a deeper reach it might go on. Near or below the simulated amounts of CHC*, Cl* and Si*, DFT's layers rebuild the face or react, so their saturation is unsure, and a real face may go on reacting.", "rev-vdW-DF2": 75.0, "r²SCAN+rVV10": 25.0, "optB88-vdW": 100.0, "RPBE": 0.0}, {"member": "SiH3Cl", "note": "With shared crowding, 0 K. At 350 °C rev-vdW-DF2 favours solid WCl3 after WCl5, by 0.12 eV an atom. The model keeps such atoms on top, for another dose to remove, so a real film may be less pure, or that solid. That rate is an upper bound, and the pressure can be several powers of ten off, so any etching, onset or end of growth there is unsure. At 275 °C in rev-vdW-DF2; 300 °C in optB88-vdW the cycles don't settle, but swing, and their mean is given. Such swings need the model's uniform layer, and may not be real. Whether the film grows up to 400 °C in rev-vdW-DF2 is reversed if a metal atom can join or leave the film with one halogen, as at a kink. In rev-vdW-DF2 at 250 to 400 °C a dose converts or removes nearly all of the main solid in the one layer within reach, so with a deeper reach it might go on. Near or below the simulated amounts of Cl* and Si*, DFT's layers rebuild the face or react, so their saturation is unsure, and a real face may go on reacting.", "rev-vdW-DF2": 150.0, "r²SCAN+rVV10": 25.0, "optB88-vdW": 125.0, "RPBE": 0.0}, {"member": "SiH3N(CH3)2", "note": "With shared crowding, 0 K. At 325 °C rev-vdW-DF2 favours solid WCl3 after WCl5, by 0.13 eV an atom. The model keeps such atoms on top, for another dose to remove, so a real film may be less pure, or that solid. That rate is an upper bound, and the pressure can be several powers of ten off, so any etching, onset or end of growth there is unsure. At 225 °C in rev-vdW-DF2 the cycles don't settle, but swing, and their mean is given. Such swings need the model's uniform layer, and may not be real. Up to 400 °C the film is etched as WCl4 in only some functionals (375 to 400 °C in RPBE), so that may be their error. In rev-vdW-DF2 at 225 and 275 to 400 °C a dose converts or removes nearly all of the main solid in the one layer within reach, so with a deeper reach it might go on. Near or below the simulated amounts of Cl* and Si*, DFT's layers rebuild the face or react, so their saturation is unsure, and a real face may go on reacting.", "rev-vdW-DF2": 200.0, "r²SCAN+rVV10": 100.0, "RPBE": 0.0}, {"member": "SiH4", "note": "With shared crowding, 0 K. At 375 °C rev-vdW-DF2 favours solid WCl3 after WCl5, by 0.11 eV an atom. The model keeps such atoms on top, for another dose to remove, so a real film may be less pure, or that solid. That rate is an upper bound, and the pressure can be several powers of ten off, so any etching, onset or end of growth there is unsure. Up to 400 °C the film is etched as WCl4 in only some functionals (375 to 400 °C in RPBE), so that may be their error. Whether the film grows up to 400 °C in rev-vdW-DF2 is reversed if a metal atom can join or leave the film with one halogen, as at a kink. In rev-vdW-DF2 at 275 to 400 °C a dose converts or removes nearly all of the main solid in the one layer within reach, so with a deeper reach it might go on. Near or below the simulated amounts of Cl* and Si*, DFT's layers rebuild the face or react, so their saturation is unsure, and a real face may go on reacting.", "rev-vdW-DF2": 100.0, "r²SCAN+rVV10": 25.0, "optB88-vdW": 100.0, "RPBE": 0.0}, {"member": "SiH4 and then H2", "note": "With shared crowding, 0 K. At 375 °C rev-vdW-DF2 favours solid WCl3 after WCl5, by 0.11 eV an atom. The model keeps such atoms on top, for another dose to remove, so a real film may be less pure, or that solid. That rate is an upper bound, and the pressure can be several powers of ten off, so any etching, onset or end of growth there is unsure. Up to 400 °C the film is etched as WCl4 in only some functionals (375 to 400 °C in RPBE), so that may be their error. Whether the film grows up to 400 °C in rev-vdW-DF2 is reversed if a metal atom can join or leave the film with one halogen, as at a kink. In rev-vdW-DF2 at 275 to 400 °C a dose converts or removes nearly all of the main solid in the one layer within reach, so with a deeper reach it might go on. Near or below the simulated amounts of Cl* and Si*, DFT's layers rebuild the face or react, so their saturation is unsure, and a real face may go on reacting.", "rev-vdW-DF2": 100.0, "r²SCAN+rVV10": 25.0, "optB88-vdW": 100.0, "RPBE": 0.0}, {"member": "SiHCl3 and then H2", "note": "That rate is an upper bound, and the pressure can be several powers of ten off, so any etching, onset or end of growth there is unsure. Near or below the simulated amounts of Cl*, DFT's layers rebuild the face or react, so their saturation is unsure, and a real face may go on reacting.", "rev-vdW-DF2": 0.0, "r²SCAN+rVV10": 0.0, "optB88-vdW": 0.0, "RPBE": 0.0}]}]}